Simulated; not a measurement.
{"property": "nucleation of a metal on a surface: a small cluster, flat against heaped", "metal": "Ti", "atoms": 6, "substrate": "TiN(111), with a full layer of O in the places of the next N", "series": ["Ti clusters on TiN(111), with a full layer of O in the places of the next N, by the number of atoms", "Clusters of 6 atoms on TiN(111), with a full layer of O in the places of the next N, by the metal", "Clusters of 6 Ti atoms, by the substrate"], "slab": "The slab was cut from the bulk crystal, with 7 atomic layers, of which 4 are Ti. The lowest 3 are held at the bulk's places. A held layer of O covers its back. Its cell has 108 atoms. The full, ordered layer is an idealised ending.", "method": "Plane-wave PAW DFT, with a dipole correction, a 3×3 k-mesh and 0.15 eV of Gaussian smearing, from which the energies are extrapolated to none. r²SCAN+rVV10 (cutoff 570 eV) chose the structures. RPBE (510 eV) and PBEsol (510 eV) relaxed those again wherever they give a value, with no wider search. All are on r²SCAN+rVV10's lattice. In the DFT code each final energy had a search for lower electronic states with collinear spins, which doesn't try every magnetic order. There is no spin–orbit, zero-point or thermal term, and no vibrations were calculated. The free atom is in each method's lowest state, which needn't be the real atom's.", "search": "The learned potentials PET-MAD-S v1.6.0 and PET-OMat-S v1.0.0 (with D3) and a third one relaxed 510 random, grown and altered starts, and any that split or came within 4.3 Å of its periodic image was dropped. r²SCAN+rVV10 at 450 eV on a 2×2 k-mesh shifted off Γ began to relax 23 of their low structures, and went on with 6, of which 3 had the full settings. A potential also chose some of the relaxations' steps, but every structure here ends on DFT's own forces (at most 0.06 eV/Å, or 0.08 in the other relaxed methods).", "definitions": "A cluster is heaped if an atom sits on top of others, or stands over 1.2 Å above one and clearly further from the slab, so an upright one counts. Any other is called flat, and can be tilted, puckered or even three-dimensional. Either may be a saddle. One under which a bond of the slab has parted counts apart, as reacted. Reactions, alloying and defects weren't searched for. But for their difference, the energies are of the lower of flat and heaped, and a positive binding is a gain.", "known_errors": "This method missed our own marks against measurements. In r²SCAN+rVV10, dimers' binding on metals had a median error of 47% (0.09 eV; always guessing the measured median gives 34%), too strong in 6 of 14, with the right sign in 10 of 11 changes over 0.1 eV. Lone atoms' binding, nearly all on metals, had a median error of 26% (0.53 eV; always guessing the measured median gives 15%), too strong in 21 of 26, with the right sign in 48 of 62 changes over 0.1 eV. Whether the flat cluster of six is the lower gave the observed wetting in 50 of 59 pairs, and wrongly said 'wets' in 9 and 'does not wet' in 0, while guessing that metals alone are wetted gets 50. No nitride, silica or passivated face was among these. A search of twice the effort from another seed, on 25 random pairs of this sort, ended over 0.1 eV lower for 8 of 129 structures and as much higher for 1 (by at most 1.2 eV, or 11% of that one's binding against free atoms). It found 6 forms that the first hadn't, and missed 3. With a denser mesh (and a metal one layer thicker) or a wider sheet, the binding per atom of 12 clusters of four against free atoms moved by at most 0.09 eV (2%). Heaped less flat moved by at most 0.11 eV (10% of its mean size), but for one case whose new search missed the lowest heap, by 2.0 eV.", "doubts": ["Some of these results are doubtful; see the notes after them."], "energies_eV": {"heaped less flat, for the whole cluster (positive if flat is lower)": {"r²SCAN+rVV10": 0.28, "RPBE": 0.0, "PBEsol": 0.53}, "binding per atom, against lone adatoms": {"r²SCAN+rVV10": -0.81, "RPBE": -0.93, "PBEsol": -0.85}, "binding of the last atom, against a lone adatom": {"r²SCAN+rVV10": -0.97, "PBEsol": -0.89}, "energy per atom over the bulk metal": {"r²SCAN+rVV10": 0.43, "RPBE": 0.61, "PBEsol": 0.34}, "binding per atom, against free atoms": {"r²SCAN+rVV10": 4.44, "RPBE": 4.2, "PBEsol": 5.48}, "binding against two clusters, of 4 and 2 atoms": {"r²SCAN+rVV10": -1.07, "PBEsol": -1.06}, "binding against two clusters, of 3 and 3 atoms": {"r²SCAN+rVV10": -1.18, "PBEsol": -1.21}}, "agreement_on_the_sign": {"heaped less flat, for the whole cluster (positive if flat is lower)": "too close to tell, as a value is within 0.05 eV of zero", "binding per atom, against lone adatoms": "all 3 methods agree"}, "changes_of_form": ["The methods' values for the flat cluster are of unlike magnetic states, whose atoms' moments sum to 7.1 μB in r²SCAN+rVV10, 1.2 μB in RPBE and 0.0 μB in PBEsol."], "structures_in_r²SCAN+rVV10": {"surface_cell_ang": [[10.35, 0.0], [-5.17, 8.96]], "flat": {"shape": "planar", "raised_atoms": 0, "distances_between_neighbours_ang": [2.8, 2.8, 2.8, 2.85, 2.85, 2.85, 2.86, 2.86, 2.86], "each_atom's_nearest_in_the_slab_ang": ["O 2.04, O 2.10, O 2.10", "O 2.04, O 2.10, O 2.10", "O 2.00, O 2.01, O 2.04", "O 2.04, O 2.10, O 2.10", "O 2.01, O 2.01, O 2.04", "O 2.00, O 2.01, O 2.04"], "heights_over_the_clean_slab's_highest_atom_but_H_ang": [1.38, 1.38, 1.22, 1.38, 1.22, 1.22], "largest_move_of_a_slab_atom_but_H_ang": 0.31, "bader_charge_e": 6.01, "atoms'_Hirshfeld_moments_muB": [1.0, 1.0, 1.4, 1.0, 1.4, 1.4], "moment_of_the_cell_muB": 7.1, "work_function_eV": 3.61, "binding_within_the_cluster_lifted_off_and_frozen_eV": 9.24, "binding_of_that_frozen_cluster_to_the_slab_eV": 17.42, "distance_to_its_periodic_image_ang": 5.4, "atoms_from_its_middle_ang": ["Ti -0.81 1.40 0.08", "Ti 1.62 0.00 0.08", "Ti 1.65 -2.85 -0.08", "Ti -0.81 -1.40 0.08", "Ti 1.65 2.85 -0.08", "Ti -3.29 0.00 -0.08"], "nearest_slab_atoms_ang": ["O -0.11 -3.04 -1.03", "O -2.58 -1.62 -1.03", "O 2.69 -1.42 -1.02", "O -2.58 1.62 -1.02", "O -0.11 3.04 -1.03", "O 2.69 1.43 -1.03", "O -5.05 0.00 -1.11", "O 2.53 -4.38 -1.11", "O 2.53 4.38 -1.11", "O 0.00 0.00 -1.16", "Ti 0.89 -1.55 -2.31", "Ti -1.79 0.00 -2.31", "Ti 0.89 1.55 -2.31", "Ti 0.82 -4.50 -2.29", "Ti 3.49 -2.96 -2.29", "Ti -4.31 -1.54 -2.29", "Ti -4.31 1.54 -2.29", "Ti 0.82 4.50 -2.29", "Ti 3.49 2.96 -2.29", "Ti -1.78 3.08 -2.27", "Ti 3.55 0.00 -2.27", "Ti -1.78 -3.08 -2.27", "N 1.72 -2.98 -3.47", "N -3.44 0.00 -3.47", "N 1.72 2.98 -3.47"]}, "heaped": {"shape": "three-dimensional", "raised_atoms": 1, "distances_between_neighbours_ang": [2.43, 2.68, 2.68, 2.77, 2.81, 2.82, 2.83, 2.83, 2.84, 2.85], "each_atom's_nearest_in_the_slab_ang": ["O 3.27", "O 2.04, O 2.07, O 2.13", "O 1.99, O 2.00, O 2.07", "O 2.07, O 2.07, O 2.07", "O 2.04, O 2.07, O 2.13", "O 1.99, O 2.00, O 2.07"], "heights_over_the_clean_slab's_highest_atom_but_H_ang": [3.33, 1.39, 1.24, 1.24, 1.39, 1.25], "largest_move_of_a_slab_atom_but_H_ang": 0.3, "bader_charge_e": 5.06, "atoms'_Hirshfeld_moments_muB": [1.4, 1.0, 1.1, 0.3, 1.0, 1.1], "moment_of_the_cell_muB": 5.9, "work_function_eV": 3.11, "binding_within_the_cluster_lifted_off_and_frozen_eV": 11.28, "binding_of_that_frozen_cluster_to_the_slab_eV": 15.11, "distance_to_its_periodic_image_ang": 5.5, "atoms_from_its_middle_ang": ["Ti 0.11 -0.18 1.69", "Ti -0.48 -1.94 -0.25", "Ti -2.95 -0.52 -0.40", "Ti -0.51 0.89 -0.40", "Ti 1.92 -0.55 -0.25", "Ti 1.92 2.29 -0.39"], "nearest_slab_atoms_ang": ["O 0.21 2.56 -1.37", "O -2.32 1.10 -1.37", "O -2.28 -2.14 -1.36", "O 2.99 0.91 -1.37", "O 0.34 -0.60 -1.55", "O -4.74 -0.53 -1.43", "O 0.25 -3.44 -1.46", "O 2.83 3.84 -1.43", "O 2.86 -1.94 -1.46", "Ti -1.48 -0.52 -2.64", "Ti 1.19 1.02 -2.65", "Ti -4.01 -2.07 -2.61", "Ti -1.45 2.51 -2.62", "Ti -4.00 1.02 -2.62", "Ti 3.80 2.44 -2.61", "Ti 1.12 3.98 -2.62", "Ti 1.21 -2.09 -2.73", "Ti -1.48 -3.58 -2.60", "Ti 3.85 -0.51 -2.60"]}}, "lone_adatom": {"binding_against_the_free_atom_eV": {"r²SCAN+rVV10": 5.25, "RPBE": 5.13, "PBEsol": 6.33}, "in_r²SCAN+rVV10": {"each_atom's_nearest_in_the_slab_ang": ["O 1.90, O 1.90, O 1.90"], "heights_over_the_clean_slab's_highest_atom_but_H_ang": [1.06], "largest_move_of_a_slab_atom_but_H_ang": 0.2, "bader_charge_e": 1.64, "atoms'_Hirshfeld_moments_muB": [0.9], "moment_of_the_cell_muB": 0.8, "work_function_eV": 4.25}}, "free_atom's_unpaired_electrons": {"r²SCAN+rVV10": 4.0, "RPBE": 3.7, "PBEsol": 4.0}, "bulk_metal_cohesive_energy_eV": {"r²SCAN+rVV10": 4.88, "RPBE": 4.81, "PBEsol": 5.82}, "clean_slab_in_r²SCAN+rVV10": {"work_function_eV": 5.64}, "other_runs": "Those of the lone adatom, the clean slab and the other references are in this pair's record of two atoms, and each smaller cluster's in its own.", "notes_on_the_results": {"doubts": ["With 4 and 5 Ti a reacted structure lies lower in r²SCAN+rVV10, so the intact ones that the energies use are only metastable."]}, "run_times": ["relaxations with a learned potential, and not DFT, 5 runs (114 atoms): 1 to 28 s each on one shared H100.", "search for a cluster's structures on the learned potential PET-MAD-S v1.6.0 (114 atoms): 683 s on 8 vCPUs (Intel Xeon).", "search for a cluster's structures on the learned potential PET-OMat-S v1.0.0 (114 atoms): 327 s on 8 vCPUs (AMD EPYC).", "r²SCAN+rVV10 points of a first look at a cluster, in the DFT code, 14 runs (114 atoms): 138 to 1,341 s each on 16 vCPUs (AMD EPYC, Intel Xeon, Intel Xeon 6975P-C).", "r²SCAN+rVV10 points of a first look at a cluster (first steps chosen on PET-MAD-S v1.6.0, corrected to them), in the DFT code, 5 runs (114 atoms): 157 to 616 s each on 16 vCPUs (AMD EPYC, Intel Xeon, Intel Xeon 6975P-C).", "r²SCAN+rVV10 points of a first look at a cluster (first steps chosen on PET-OMat-S v1.0.0, corrected to them), in the DFT code, 4 runs (114 atoms): 161 to 393 s each on 16 vCPUs (AMD EPYC, Intel Xeon).", "r²SCAN+rVV10 points that relax a cluster (first steps chosen on PET-OMat-S v1.0.0, corrected to them), in the DFT code, 2 runs (114 atoms): 154 to 389 s each on 16 vCPUs (AMD EPYC).", "r²SCAN+rVV10 points that relax a cluster (first steps chosen on PET-MAD-S v1.6.0, corrected to them), in the DFT code, 3 runs (114 atoms): 347 to 665 s each on 16 vCPUs (AMD EPYC, Intel Xeon).", "r²SCAN+rVV10 points that relax a cluster, with the search for lower states (first steps chosen on PET-OMat-S v1.0.0, corrected to them), in the DFT code, 2 runs (114 atoms): 2,178 to 3,428 s each on 32 vCPUs (AMD EPYC 9755).", "r²SCAN+rVV10 points that relax a cluster, with the search for lower states (first steps chosen on PET-MAD-S v1.6.0, corrected to them), in the DFT code (114 atoms): 1,357 s on 32 vCPUs (AMD EPYC).", "RPBE points that relax a cluster, with the search for lower states (first steps chosen on PET-OMat-S v1.0.0, corrected to them), in the DFT code (114 atoms): 1,453 s on 32 vCPUs (AMD EPYC 9755).", "PBEsol points that relax a cluster, with the search for lower states (first steps chosen on PET-OMat-S v1.0.0, corrected to them), in the DFT code (114 atoms): 573 s on 32 vCPUs (Intel Xeon).", "r²SCAN+rVV10 single points of a cluster lifted off its slab, with the search for lower states, in the DFT code, 2 runs (6 atoms): 1,682 to 3,472 s each on 8 vCPUs (AMD EPYC, Intel Xeon).", "RPBE points that relax a cluster, with the search for lower states (first steps chosen on PET-MAD-S v1.6.0, corrected to them), in the DFT code (114 atoms): 1,164 s on 32 vCPUs (Intel Xeon).", "PBEsol points that relax a cluster, with the search for lower states (first steps chosen on PET-MAD-S v1.6.0, corrected to them), in the DFT code (114 atoms): 1,750 s on 32 vCPUs (Intel Xeon)."]}